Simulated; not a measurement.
{"material": "Pnma PdSi(011) on I4/mmm Bi₂O₂Se(112)", "family": "metals on semiconductors and insulators", "design": {"substrate": "Bi2O2Se", "film": "PdSi", "fit": 1}, "method": "One abrupt interface between two stoichiometric slabs in vacuum, at 0 K, with the film strained to the substrate. Indices are on the axes of each space group's standard setting. Each crystal was relaxed beforehand in r²SCAN+rVV10 in VASP. The learned potential PET-MAD ranked its faces and endings, and with D3 chose the arrangement, and but for magnetic metals and some other magnets set the film's thinning and inner displacements and each slab's far face, which DFT holds as they are. r²SCAN+rVV10 in our DFT code (PAW, 480 eV, dipole correction) relaxed up to 6 Å on each side of the interface, and the same atoms of each slab alone, for up to three pairs of endings. The values are those of the pair with the highest work of separation less the cost of its two cuts, which is the potential's less what the bare slabs gain in DFT. Band edges are those of the unstrained bulk crystals in HSE06, plus any spin–orbit shift, lined up by the atoms' potentials in each slab's middle, and followed to the interface along any field there. The spin–orbit shifts of Bi₂O₂Se are HSE06's own, on that build. They're how far the whole zone's edges move, against the mean potential, when the coupling is turned on.", "check_against_measurements": {"summary": "The barriers were compared with published measurements on 249 pairs, whatever face was measured and with a pair's two barriers related by its measured gap, and were 0.45 eV off for electrons and 0.53 for holes (root mean square), with the largest misses on wide gaps. Their differences between two substrates under one metal beat predicting none, though for electrons only narrowly without the gaps of over 5 eV, but those between two metals on one substrate didn't: they were 0.44 eV off against 0.38, though 70% of those measured at 0.2 eV or more had the right sign. The works were compared with those of 62 pairs, mostly from liquid drops on ceramics or glass and then raised by 28% (the median by which the solid metals' calculated surface energies exceed their liquids' measured surface tensions), and were 0.76 J/m² too high on average, most of all on nitrides, SiC and diamond, and their differences were worse than predicting none (1.04 against 0.54 J/m²). The dipole is unchecked. Where two metals' barriers were calculated to differ by 0.65 eV or more, the measured difference was typically a third of that, so a ranking of metals is the calculation's, and may not hold in real contacts. The 25 electron barriers that were calculated at 0.6 eV or less, with 1.5 eV or more for holes, were 0.5 eV too low on average. About a fifth of the library was added after this comparison: most of its magnets, ordered alloys and semimetals, every crystal of over 24 atoms, and those with Pr, Nd or a noble gas. Eleven electron barriers with those metals, seven of them Cr's, were then 0.77 eV off, or 0.43 without Cr on BN, which was 2.2 eV too low. Three more were stopped unfinished.", "properties": {"electron barrier": {"bar": "missed, with an error in a change of substrate of 0.63 eV, against a bar of 0.40 and 1.31 for predicting no change", "least_change_taken_as_resolved": "0.65 eV"}, "hole barrier": {"bar": "missed, with an error in a change of substrate of 0.80 eV, against a bar of 0.40 and 1.71 for predicting no change", "least_change_taken_as_resolved": "0.8 eV"}}, "failed": {"a barrier's change between two metals on one substrate": "an error of 0.44 eV, against a bar of 0.40 and 0.38 for predicting no change", "work of separation": "an error in a change of 1.04 J/m², against a bar of 0.45 and 0.54 for predicting no change"}}, "known_limit": "Against measurements of liquid metals on crystals with a gap, this method's works of separation did worse than predicting no change. They are those of ideal, clean faces, and can be many times the measured ones, above all on diamond, SiC and nitrides. Our DFT code often warns that a k-mesh, which is shifted off Γ, lacks the crystal's symmetry. For 107 bulk crystals with that warning, the HSE06 gaps were within 0.1 eV of VASP's. Its effect on the slabs is untested.", "warnings": ["Nothing tests how far the two crystals would react in time, or whether this interface could be grown. Other faces, endings or oxygen contents can give very different values."], "caution": "Some of these results are doubtful; see the notes after them.", "substrate": {"formula": "Bi2O2Se", "space_group": "I4/mmm", "lattice_lengths_A": [3.884, 3.884, 12.224], "face": "(112)", "cells_in_the_ending": 1, "outer_planes_before_relaxing": "Bi, O₂Se at 0.7 Å, Bi at 1.5 Å, Bi at 2.5 Å", "on_the_relaxed_bare_face": "each element's outermost atom lies at a depth of 0.0 Å for Bi, 0.4 Å for O and 0.4 Å for Se", "hse06_gap_eV": 0.86, "r2scan_rvv10_gap_without_spin_orbit_coupling_eV": 0.85, "spin_orbit_coupling_included": true, "bare_ionisation_energy_eV": 5.27, "bare_electron_affinity_eV": 4.41}, "film": {"formula": "PdSi", "space_group": "Pnma", "lattice_lengths_A": [5.599, 3.411, 6.148], "face": "(011)", "cells_in_the_ending": 1, "outer_planes_before_relaxing": "Si₂, Pd₂ at 0.8 Å, Pd₂ at 1.1 Å, Si₂ at 1.9 Å", "on_the_relaxed_bare_face": "each element's outermost atom lies at a depth of 0.0 Å for Si and 0.9 Å for Pd", "note": "The lattice lengths are the unstrained crystal's, and the bare levels the strained film's.", "bare_work_function_eV": 4.93}, "fit": "1 cell of PdSi(011) on 1 of Bi₂O₂Se(112), with [100] along [1-10], in 36.8 Å² and 77 atoms; the film is strained by −1.9% and −4.7% in the plane and +3.9% along its normal", "values": {"electron_barrier_eV": null, "hole_barrier_eV": null, "work_of_separation_J_per_m2": 1.81, "shortest_distance_across_A": 1.63, "interface_dipole_eV": null}, "standard_errors": {"electron_barrier_eV": null, "hole_barrier_eV": null, "interface_dipole_eV": null}, "definitions": {"electron_barrier_eV": "The substrate's conduction edge less the Fermi level.", "hole_barrier_eV": "The Fermi level less the substrate's valence edge.", "work_of_separation_J_per_m2": "The energy to part the interface into two relaxed slabs, with the film still strained.", "shortest_distance_across_A": "The shortest distance between an atom of the substrate and one of the film.", "interface_dipole_eV": "How far joining raises the film's levels against the substrate's, from where a common vacuum level puts them.", "standard_errors": "Rough allowances for tied endings, a field in a slab, charge in r²SCAN's bands or a semimetal's gap on the k-mesh. They aren't statistical, and leave out the method's own error."}, "search": ["the learned potential PET-MAD, with D3's dispersion, relaxed 32 placings, and has a work of separation of 1.89 J/m² for this one", "Bi₂O₂Se ends, before relaxing and in one cell of its face, in Bi, O₂Se at 0.7 Å, Bi at 1.5 Å, Bi at 2.5 Å", "PdSi ends, before relaxing and in one cell of its face, in Si₂, Pd₂ at 0.8 Å, Pd₂ at 1.1 Å, Si₂ at 1.9 Å"], "other_endings": [], "bonding": "shortest distance across 1.63 Å (Si–O, the film's atom first); contacts within 1.17 times their covalent radii and 0.7 Å of both atoms' shortest: Si–O 5.4 per nm² at 1.63–1.67 Å, Si–Se 2.7 per nm² at 2.41 Å, Pd–Bi 10.9 per nm² at 2.69–3.15 Å, Si–Bi 2.7 per nm² at 2.83 Å", "structure": {"cell_A": [[5.494, 0.0, 0.0], [0.0, 6.701, 0.0], [0.0, 0.0, 48.0]], "symbols": "Bi O O Se Bi Bi O O Se Bi Bi O O Se Bi Bi O O Se Bi Bi O O Se Bi Bi O O Se Bi Bi O O Se Bi Bi O O Se Bi Bi O O Se Bi Si Si Pd Pd Pd Pd Si Si Si Si Pd Pd Pd Pd Si Si Si Si Pd Pd Pd Pd Si Si Si Si Pd Pd Pd Pd Si Si", "substrate_atoms": 45, "positions_from_the_learned_potential_A": [[2.74, 0.8, 7.2], [4.05, 5.79, 7.54], [1.43, 5.79, 7.54], [5.49, 2.23, 7.56], [2.74, 4.15, 8.17], [5.49, 6.31, 9.12], [1.4, 4.52, 9.94], [4.09, 4.52, 9.94], [2.75, 1.18, 9.93], [0.0, 2.85, 10.63], [2.75, 5.12, 11.72], [4.12, 3.41, 12.46], [1.37, 3.41, 12.46], [5.49, 0.05, 12.46], [2.75, 1.69, 13.19], [5.49, 3.99, 14.23], [1.37, 2.28, 14.96], [4.12, 2.28, 14.96], [2.75, 5.63, 14.96], [5.49, 0.57, 15.7], [2.75, 2.87, 16.73], [4.12, 1.15, 17.47], [1.37, 1.15, 17.47], [5.49, 4.5, 17.47], [2.75, 6.14, 18.2], [5.49, 1.74, 19.24], [1.37, 0.03, 19.97], [4.12, 0.03, 19.97], [2.75, 3.38, 19.97], [5.49, 5.01, 20.71], [2.75, 0.61, 21.74], [4.12, 5.6, 22.48], [1.37, 5.6, 22.48], [5.49, 2.25, 22.48], [2.8, 3.85, 23.18], [0.06, 6.12, 24.2], [1.41, 4.45, 24.93], [4.15, 4.42, 25.04], [2.63, 1.17, 24.96], [0.16, 2.67, 25.54], [2.84, 4.94, 26.8], [4.14, 3.71, 28.1], [1.14, 3.51, 27.51], [5.15, 0.24, 27.32], [2.47, 0.86, 28.65], [2.84, 6.0, 40.8], [1.86, 2.65, 40.8], [3.73, 1.34, 39.97], [0.96, 4.69, 39.98], [3.64, 4.05, 39.64], [1.04, 0.7, 39.64], [4.69, 6.05, 38.92], [0.0, 2.7, 38.92], [2.75, 0.83, 37.86], [1.93, 4.18, 37.86], [3.75, 2.84, 37.01], [0.94, 6.19, 37.01], [3.7, 5.6, 36.63], [0.99, 2.25, 36.62], [4.67, 0.91, 35.78], [0.02, 4.26, 35.78], [2.75, 2.41, 34.8], [1.91, 5.75, 34.81], [3.74, 4.43, 34.0], [0.93, 1.07, 33.97], [3.68, 0.46, 33.6], [1.01, 3.83, 33.52], [4.7, 2.51, 32.78], [5.47, 5.82, 32.65], [2.72, 3.98, 31.71], [1.91, 0.6, 31.75], [3.71, 5.97, 30.94], [0.91, 2.59, 30.76], [3.67, 2.04, 30.75], [0.97, 5.36, 30.46], [0.12, 3.84, 28.77], [5.33, 0.61, 29.67]], "relaxed_positions_A": [[2.74, 0.8, 7.2], [4.05, 5.79, 7.54], [1.43, 5.79, 7.54], [5.49, 2.23, 7.56], [2.74, 4.15, 8.17], [5.49, 6.31, 9.12], [1.4, 4.52, 9.94], [4.09, 4.52, 9.94], [2.75, 1.18, 9.93], [0.0, 2.85, 10.63], [2.75, 5.12, 11.72], [4.12, 3.41, 12.46], [1.37, 3.41, 12.46], [5.49, 0.05, 12.46], [2.75, 1.69, 13.19], [5.49, 3.99, 14.23], [1.37, 2.28, 14.96], [4.12, 2.28, 14.96], [2.75, 5.63, 14.96], [5.49, 0.57, 15.7], [2.75, 2.87, 16.73], [4.12, 1.15, 17.47], [1.37, 1.15, 17.47], [5.49, 4.5, 17.47], [2.75, 6.14, 18.2], [5.49, 1.74, 19.24], [1.37, 0.03, 19.97], [4.12, 0.03, 19.97], [2.75, 3.38, 19.97], [5.49, 5.01, 20.71], [2.75, 0.61, 21.74], [4.12, 5.6, 22.48], [1.37, 5.6, 22.48], [5.49, 2.25, 22.48], [2.81, 3.86, 23.25], [0.07, 6.14, 24.2], [1.4, 4.49, 24.94], [4.14, 4.45, 25.01], [2.59, 1.2, 24.96], [0.18, 2.72, 25.61], [2.89, 4.97, 26.87], [4.22, 3.69, 28.06], [1.21, 3.5, 27.53], [5.17, 0.25, 27.31], [2.46, 0.84, 28.69], [2.83, 5.95, 40.92], [1.86, 2.59, 40.92], [3.73, 1.29, 40.09], [0.96, 4.64, 40.1], [3.64, 3.99, 39.76], [1.04, 0.64, 39.76], [4.68, 5.99, 39.04], [0.0, 2.65, 39.04], [2.75, 0.77, 37.98], [1.93, 4.12, 37.98], [3.75, 2.79, 37.13], [0.93, 6.14, 37.13], [3.69, 5.54, 36.75], [0.99, 2.19, 36.74], [4.67, 0.86, 35.9], [0.01, 4.21, 35.9], [2.75, 2.38, 34.9], [1.93, 5.72, 34.9], [3.74, 4.39, 34.06], [0.93, 1.03, 34.05], [3.69, 0.44, 33.71], [1.0, 3.8, 33.64], [4.7, 2.47, 32.8], [5.48, 5.8, 32.69], [2.68, 3.98, 31.76], [1.94, 0.6, 31.82], [3.73, 5.97, 31.0], [0.91, 2.57, 30.8], [3.67, 2.07, 30.74], [1.0, 5.38, 30.46], [0.18, 3.83, 28.8], [5.32, 0.59, 29.69]], "largest_force_eV_per_A": 0.02}, "notes_on_the_results": {"warnings": ["The Fermi level has reached r²SCAN's own conduction band, whose carriers hold it back, so the barriers are less sure. The edges are read just behind the relaxed atoms.", "The joined cell has rearranged, moving an atom of Si in PdSi by 1.4 Å, and another search could end elsewhere.", "The crystals have begun to react or mix, and the values include that. These atoms have lost at least half of their shortest bonds to their own crystal, and are bonded to the other: 1 O of Bi₂O₂Se (from Bi to Si), 1 Bi of Bi₂O₂Se (from O to Pd) and 1 Si of PdSi (from Pd to O).", "The comparison with measurements had no search of the whole zone, and took every spin–orbit shift from r²SCAN, so it doesn't test how the edges of Bi₂O₂Se are found here."], "why_null": "Values of electron_barrier_eV, hole_barrier_eV and interface_dipole_eV that aren't known to be sound are left out."}, "run_times": ["structure search with the learned potential PET-MAD and D3 (77 atoms): 271 s on 16 vCPUs (AMD EPYC).", "r²SCAN+rVV10 potentials and edges of a bulk crystal in our DFT code (5 atoms): 5 s on 16 vCPUs (AMD EPYC).", "HSE06 band edges of a bulk crystal in our DFT code (5 atoms): 6 s on 16 vCPUs (AMD EPYC).", "r²SCAN+rVV10 relaxation of a slab in our DFT code, 3 runs (32 to 77 atoms): 50 to 349 s each on 16 vCPUs (AMD EPYC).", "r²SCAN+rVV10 single point of a slab in our DFT code, 3 runs (32 to 77 atoms): 46 to 231 s each on 16 vCPUs (AMD EPYC, Intel Xeon).", "HSE06 band edges of Bi₂O₂Se, at listed points and over the zone, in our DFT code (5 atoms): 14 s on 16 vCPUs (AMD EPYC).", "HSE06 band edges of Bi₂O₂Se over the zone, without and with spin–orbit coupling, each started from r²SCAN, in our DFT code (5 atoms): 34 s on 16 vCPUs (Intel Xeon)."]}